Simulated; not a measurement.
{"subject": "The ideal tensile strength of the Σ3 (111)[1-10] symmetric tilt boundary of CoSi2 (fluorite)", "series": ["Tensile strength of grain boundaries in CoSi2 (fluorite): symmetric tilt about [1-10]", "Tensile strength of grain boundaries in CoSi2 (fluorite): symmetric tilt about [11-2]", "Tensile strength of grain boundaries in CoSi2 (fluorite): twist on (111)", "Tensile strength of grain boundaries in CoSi2 (fluorite): the misorientation of the (111) twin, on other planes through [1-10]", "Tensile strength of the Σ3 (111)[1-10] symmetric tilt boundary in fluorite crystals"], "method": "Plane-wave PAW DFT in VASP 6.6.1 (our patched build, which its runs name), at 0 K, without vibrations or spin–orbit coupling. A periodic bicrystal is stretched along its boundaries' normal, with its width held at the bulk's and no shear strain, and its atoms are relaxed at each step. The strength is the highest normal stress on that path. r²SCAN, PBEsol and RPBE each have a path of their own, on their own lattice and with their own random shaking. The cell is too small for a crack or a dislocation to start locally, so this is an ideal strength, far above a real one. The cell has 30 sites, is 3.8 Å across at its narrowest, and has two equivalent boundaries about 15 Å apart. Their starting form was proposed by a search on potentials, relaxed by DFT in our DFT code, and scaled to VASP's lattice. Strains count from that clean cell's height. The steps are of 3% strain, until the stress has fallen by a fifth, or for three steps after its highest. Two more, of 1.5% and 0.75%, then start from the highest point so far. Each step's start is shaken by 0.02 Å, and relaxed without symmetry, by an optimiser of ours, to 0.008 eV/Å, or until its stress is 30% under the highest. So a stress that is marked as not fully relaxed shows only where we stopped, and might have fallen to nothing. No test for saddles follows, and the highest point usually lies slightly past an instability. The perfect crystal is stretched along the same direction, but unshaken and in its smallest cell, so no slip or longer wave can lower its strength. The datasets are Co and Si, the cutoff is 450 eV, and the Gaussian smearing is 0.15 eV. The bicrystal's mesh is 9×9×1. Stresses are corrected for the basis's own (Pulay) stress, which was found from the bulk's energies, and is +0.1 GPa in r²SCAN. The k-points that are listed for the lattice's runs are counted before the crystal's symmetry reduced them. The paths have no spin. r²SCAN's highest point is also solved from a start with parallel moments on its transition metals, though a rough first run in PBEsol can remove weak ones.", "known_errors": "In our tests, other shaking and a finer k-mesh changed 15 strengths of six boundaries by a median 2%, but one by over 10% (Cu with Bi), and moved Cu's stresses before the peak by up to 9% of its strength, and Al's by about 5%. Merely rerunning an Ir boundary that rearranges changed its strength by up to 12%. Doubling the cell's narrow side lowered the strength of Mo's Σ5 (310) by 11%, and made the Σ3 (111) of Mo and W give way sooner too, but didn't change that of NiAl's Σ5 (310). A second code, our DFT code, with the unstretched cell's height and shear relaxed, gave seven r²SCAN strengths from 5% lower to 0.5% higher. ", "lab_check": "Ideal strengths of grain boundaries have no lab check, as real ones fail from flaws at far lower stresses.", "doubts": ["Some of these results are doubtful; see the notes after them."], "the_perfect_crystal": {"strain_percent_and_stress_GPa": {"PBEsol": [[0.0, 0.3], [3.0, 8.8], [6.0, 15.4], [9.0, 18.8], [12.0, 21.7], [15.0, 25.1], [18.0, 28.8], [21.0, 31.7], [24.0, 33.6], [25.5, 33.9], [26.25, 33.8], [27.0, 33.4], [30.0, 27.9], [33.0, 18.8, "not fully relaxed"]], "RPBE": [[0.0, 0.3], [3.0, 7.7], [6.0, 13.0], [9.0, 15.5], [12.0, 17.8], [15.0, 21.1], [18.0, 24.6], [21.0, 27.5], [24.0, 29.6], [27.0, 31.0], [28.5, 31.5], [29.25, 31.6], [30.0, 19.1, "not fully relaxed"]]}, "strength_GPa": {"PBEsol": 33.9, "RPBE": 31.6}, "r²SCAN_at_the_highest_stress": {"shear_stress_on_the_plane_GPa": 0.0}}, "the_boundary": {"strain_percent_and_stress_GPa": {"r²SCAN": [[0.0, 0.1], [3.0, 10.0], [6.0, 18.0], [9.0, 24.0], [12.0, 27.8], [13.5, 28.7], [14.25, 17.3, "not fully relaxed"], [15.0, 16.0, "not fully relaxed"]], "PBEsol": [[0.0, -0.4], [3.0, 9.1], [6.0, 16.9], [9.0, 22.8], [12.0, 26.4], [15.0, 28.9], [15.75, 29.1], [16.5, 19.2, "not fully relaxed"], [18.0, 18.6, "not fully relaxed"]], "RPBE": [[0.0, -0.7], [3.0, 7.7], [6.0, 14.5], [9.0, 19.4], [12.0, 22.5], [15.0, 24.6], [15.75, 15.5, "not fully relaxed"], [16.5, 15.8, "not fully relaxed"], [18.0, 16.7, "not fully relaxed"]]}, "strength_GPa": {"r²SCAN": 28.7, "PBEsol": 29.1, "RPBE": 24.6}, "r²SCAN_at_the_highest_stress": {"mean_sideways_stress_GPa": 9.2, "shear_stress_on_the_plane_GPa": 0.0}, "r²SCAN_structures": {"most_stretched_bond": {"atoms": "Co–Si", "length_A": {"at_0_percent": 2.4, "at_the_highest_stress": 3.12}, "its_nearer_atom_from_a_boundary_A": 4.2}, "roomiest_hole": {"at_0_percent": {"radius_to_the_nearest_nucleus_A": 2.2, "that_atom's_first_distance_from_a_boundary_A": 6}, "at_the_highest_stress": {"radius_to_the_nearest_nucleus_A": 2.3, "that_atom's_first_distance_from_a_boundary_A": 6}, "at_15_percent_not_fully_relaxed": {"radius_to_the_nearest_nucleus_A": 2.2, "that_atom's_first_distance_from_a_boundary_A": 7}}, "largest_sideways_slip_between_neighbours_A": {"at_the_highest_stress": 0.0, "at_15_percent_not_fully_relaxed": 0.3}}}, "result": {"strength_GPa": {"r²SCAN": 28.7, "PBEsol": 29.1, "RPBE": 24.6}, "change_from_the_perfect_crystal_percent": {"PBEsol": -14.1, "RPBE": -22.3}}, "structure": {"about": "The bicrystal at its highest stress, relaxed in r²SCAN, in Cartesian Å. Its boundaries began near 0.5 and 0.0 of its height.", "cell": [[3.758, 0.0, 0.0], [1.879, 3.254, 0.0], [0.0, 0.0, 34.599]], "atoms": ["Si 2.82 2.72 1.30", "Si 2.82 0.55 2.92", "Co 2.82 2.72 3.66", "Si 0.94 1.63 4.73", "Si 2.82 2.72 6.26", "Co 0.94 1.63 7.19", "Si 2.82 0.55 8.13", "Si 0.94 1.63 9.63", "Co 2.82 0.55 10.74", "Si 2.82 2.72 11.59", "Co 0.94 1.63 12.74", "Si 2.82 0.55 13.74", "Si 0.94 1.63 15.20", "Co 2.82 0.55 16.23", "Si 2.82 2.72 17.06", "Si 2.82 0.55 18.60", "Si 2.82 2.72 20.21", "Co 2.82 0.55 20.95", "Si 0.94 1.63 22.03", "Si 2.82 0.55 23.55", "Co 0.94 1.64 24.49", "Si 2.82 2.72 25.43", "Si 0.94 1.63 26.93", "Co 2.82 2.72 28.04", "Si 2.82 0.55 28.89", "Co 0.94 1.63 30.05", "Si 2.82 2.72 31.04", "Si 0.94 1.63 32.50", "Co 2.82 2.72 33.54", "Si 2.82 0.55 34.37"]}, "notes_on_the_results": {"doubts": ["Of its clean, unstrained form in our DFT code: few or none of the search's random starts led straight to this form, so a lower one may well exist.", "Of its clean, unstrained form in our DFT code: its disturbed atoms lie in separate layers, so the cell has a further fault beside the named boundary, and the values are those of both together.", "In r²SCAN, the perfect crystal has another spin state at its highest stress, 0.050 eV below the one that was relaxed, with moments of up to 1.1 μB. Its strength in that state may differ."]}, "run_times": ["r²SCAN stresses of the perfect crystal, for its lattice, in VASP (3 atoms): 280 s on 16 vCPUs (AMD EPYC).", "PBEsol stresses of the perfect crystal, for its lattice, in VASP (3 atoms): 60 s on 16 vCPUs (Intel Xeon).", "RPBE stresses of the perfect crystal, for its lattice, in VASP (3 atoms): 106 s on 16 vCPUs (AMD EPYC).", "r²SCAN relaxation in VASP, 8 runs (30 atoms): 458 to 2,456 s each on 32 vCPUs (AMD EPYC, Intel Xeon).", "r²SCAN single point from other starting moments in VASP (30 atoms): 683 s on 32 vCPUs (AMD EPYC).", "PBEsol relaxation in VASP, 9 runs (30 atoms): 212 to 968 s each on 32 vCPUs (AMD EPYC, Intel Xeon).", "RPBE relaxation in VASP, 9 runs (30 atoms): 221 to 1,073 s each on 32 vCPUs (AMD EPYC, Intel Xeon).", "r²SCAN relaxation in VASP, 19 runs (3 atoms): 163 to 1,075 s each on 16 vCPUs (AMD EPYC, Intel Xeon).", "r²SCAN single point from other starting moments in VASP (3 atoms): 587 s on 16 vCPUs (Intel Xeon).", "PBEsol relaxation in VASP, 14 runs (3 atoms): 71 to 179 s each on 16 vCPUs (AMD EPYC, Intel Xeon).", "RPBE relaxation in VASP, 13 runs (3 atoms): 72 to 203 s each on 16 vCPUs (AMD EPYC, Intel Xeon)."]}